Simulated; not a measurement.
{"subject": "Segregation of Ti to the Σ11 (113)[1-10] symmetric tilt boundary of Mo (bcc)", "series": ["Guests at the Σ11 (113)[1-10] symmetric tilt boundary of Mo (bcc), in which the guest changes", "Ti at the grain boundaries of Mo (bcc), in which the boundary changes", "Ti at the Σ11 (113)[1-10] symmetric tilt boundary of bcc metals, in which the host changes"], "method": "Plane-wave PAW r²SCAN, at a cutoff of 450 eV, with no spin–orbit coupling, zero-point energy or entropy. The periodic cell has 168 sites and one guest for every 0.99 nm² of the boundary, 10.0 Å from its images. Its size is fixed, and its second boundary, whose atoms are held, is 13.6 Å away. The learned potential PET-MAD proposed forms at the boundary from 31 starts. r²SCAN relaxed 7 of those forms, mostly the likeliest to be lowest. The perfect crystal, in a cell of 128 sites, was searched likewise. The starts had the guest both on sites and in holes, and an atom that it replaces goes to the perfect crystal. A guest beside a vacancy wasn't tried, and a large one may lie lower there. Relaxations ran to 0.015 eV/Å, looser than the program's default, on 4 k-points with a Gaussian smearing of 0.25 eV. Each energy is a single point on 22 k-points, at a smearing of 0.15 eV, with a search for lower electronic states, extrapolated to no smearing. In those the program solves a few k-points and interpolates to the rest, which isn't its default, and the search's trials take a coarser mesh. The other cells' meshes are about as dense. The other methods are such single points on r²SCAN's lowest structures, scaled to their own volume of Mo: PBEsol (330 eV, lengths × 0.9932) and RPBE (330 eV, lengths × 1.008). Neighbours are an element's atoms up to 1.25 times as far as its nearest. A segregation energy is a form's energy less that of the guest's lowest form in the perfect crystal, so a negative one means that the boundary binds it. Whether the guest would dissolve or precipitate isn't tested.", "known_errors": "In our tests on 14 cases in metals, twice the area moved the lowest segregation energy by 0.04 eV on average (6% of the mean size, and at most 0.20 eV), and the change in the work of separation by 0.05 eV on average (5% of the mean size, and at most 0.39 eV). Harder searches on other potentials found a form over 0.05 eV lower, in the bulk or at the boundary, in none of 40 random cases, and on the faces in 1 of 40.", "lab_check": "This sort missed its lab check, of segregation energies in metals. Differences between guests' enthalpies in one metal were off by 0.43 eV, or 139% of their measured size. The median of three of our higher-energy boundaries stood for a polycrystal. Ours is the lowest site's energy at 0 K, while a measurement is made hot, and averages over many sites.", "clean_boundary": {"method": "r²SCAN", "crystal": "bcc", "sigma": 11, "disorientation_deg": 50.48, "energy_J_m2": 2.032, "excess_volume_A": 0.28, "work_of_separation_J_m2": 4.6, "roomiest_hole_radius_A": 2.22, "roomiest_hole_radius_in_the_bulk_A": 1.76, "repeat_in_coincidence_cells": 1, "found_by": "A search of 5,109 trials on interatomic potentials, ranked by the learned PET-MAD, varied the grains' slide, the boundary's number of atoms and its repeat, at the crystal's composition. r²SCAN relaxed the lowest candidates, and this is the lowest of those that ended soundly, or the simplest that ties with it."}, "in_the_perfect_crystal": [{"form": "in place of Mo", "r²SCAN": {"site_without_the_guest": {"neighbours": "14 Mo at a mean 2.91 Å", "Voronoi_volume_A3": 15.6}, "guest_to_neighbours_A": {"Mo": [2.74, 2.74, 2.74, 2.74, 2.74, 2.74, 2.74, 2.74, 3.14, 3.14, 3.14, 3.14, 3.14, 3.14]}, "guest_Voronoi_volume_A3": 15.8, "largest_move_of_the_host_A": 0.01, "guest_Bader_charge_e": 1.2, "guest_Hirshfeld_moment_muB": 0.0}, "PBEsol": {"guest_Hirshfeld_moment_muB": 0.0}, "RPBE": {"guest_Hirshfeld_moment_muB": 0.0}}], "at_the_boundary": [{"form": "in place of Mo, 0.4 Å from the plane (the roomiest site)", "such_places_per_nm2": 3.04, "r²SCAN": {"site_without_the_guest": {"neighbours": "10 Mo at a mean 3.01 Å", "Voronoi_volume_A3": 19.8}, "guest_to_neighbours_A": {"Mo": [2.68, 3.01, 3.01, 3.02, 3.11, 3.11, 3.12, 3.14, 3.18, 3.22, 3.22, 3.27, 3.27, 3.27, 3.27]}, "guest_Voronoi_volume_A3": 20.2, "largest_move_of_the_host_A": 0.05, "guest_Bader_charge_e": 1.31, "guest_Hirshfeld_moment_muB": 0.0, "segregation_energy_eV": -0.28}, "PBEsol": {"guest_Hirshfeld_moment_muB": 0.0}, "RPBE": {"guest_Hirshfeld_moment_muB": 0.0}}, {"form": "in place of Mo, 2.7 Å from the plane", "such_places_per_nm2": 3.04, "r²SCAN": {"site_without_the_guest": {"neighbours": "14 Mo at a mean 2.96 Å", "Voronoi_volume_A3": 16.7}, "guest_to_neighbours_A": {"Mo": [2.69, 2.75, 2.75, 2.76, 2.81, 2.81, 2.89, 3.0, 3.0, 3.18, 3.18, 3.18, 3.27, 3.33]}, "guest_Voronoi_volume_A3": 17.0, "largest_move_of_the_host_A": 0.06, "guest_Bader_charge_e": 1.23, "guest_Hirshfeld_moment_muB": 0.0, "segregation_energy_eV": 0.07}}, {"form": "in place of Mo, 3.8 Å from the plane", "such_places_per_nm2": 3.04, "r²SCAN": {"site_without_the_guest": {"neighbours": "14 Mo at a mean 2.90 Å", "Voronoi_volume_A3": 15.6}, "guest_to_neighbours_A": {"Mo": [2.69, 2.71, 2.71, 2.73, 2.73, 2.76, 2.79, 2.86, 2.98, 3.11, 3.15, 3.15, 3.16, 3.16]}, "guest_Voronoi_volume_A3": 15.7, "largest_move_of_the_host_A": 0.06, "guest_Bader_charge_e": 1.21, "guest_Hirshfeld_moment_muB": 0.0, "segregation_energy_eV": 0.09}}, {"form": "in place of Mo, 2.8 Å from the plane", "such_places_per_nm2": 3.04, "r²SCAN": {"site_without_the_guest": {"neighbours": "14 Mo at a mean 2.90 Å", "Voronoi_volume_A3": 15.5}, "guest_to_neighbours_A": {"Mo": [2.67, 2.68, 2.68, 2.72, 2.73, 2.73, 2.83, 2.9, 2.94, 3.07, 3.17, 3.17, 3.18, 3.18]}, "guest_Voronoi_volume_A3": 15.6, "largest_move_of_the_host_A": 0.06, "guest_Bader_charge_e": 1.2, "guest_Hirshfeld_moment_muB": 0.0, "segregation_energy_eV": 0.12}}, {"form": "in place of Mo, 3.1 Å from the plane", "such_places_per_nm2": 3.04, "r²SCAN": {"site_without_the_guest": {"neighbours": "14 Mo at a mean 2.93 Å", "Voronoi_volume_A3": 16.0}, "guest_to_neighbours_A": {"Mo": [2.69, 2.74, 2.74, 2.74, 2.77, 2.78, 2.83, 3.02, 3.05, 3.05, 3.15, 3.16, 3.16, 3.2]}, "guest_Voronoi_volume_A3": 16.2, "largest_move_of_the_host_A": 0.05, "guest_Bader_charge_e": 1.22, "guest_Hirshfeld_moment_muB": 0.0, "segregation_energy_eV": 0.13}}, {"form": "in place of Mo, 3.7 Å from the plane", "such_places_per_nm2": 3.04, "r²SCAN": {"site_without_the_guest": {"neighbours": "13 Mo at a mean 2.88 Å", "Voronoi_volume_A3": 15.6}, "guest_to_neighbours_A": {"Mo": [2.61, 2.71, 2.74, 2.74, 2.74, 2.74, 2.75, 2.8, 3.12, 3.12, 3.13, 3.16, 3.16]}, "guest_Voronoi_volume_A3": 15.7, "largest_move_of_the_host_A": 0.11, "guest_Bader_charge_e": 1.18, "guest_Hirshfeld_moment_muB": 0.0, "segregation_energy_eV": 0.13}}, {"form": "in place of Mo, 0.2 Å from the plane (the tightest site)", "such_places_per_nm2": 3.04, "r²SCAN": {"site_without_the_guest": {"neighbours": "11 Mo at a mean 2.77 Å", "Voronoi_volume_A3": 15.1}, "guest_to_neighbours_A": {"Mo": [2.47, 2.52, 2.69, 2.7, 2.7, 2.7, 2.81, 2.97, 2.97, 2.97, 2.98]}, "guest_Voronoi_volume_A3": 15.2, "largest_move_of_the_host_A": 0.06, "guest_Bader_charge_e": 1.0, "guest_Hirshfeld_moment_muB": 0.0, "segregation_energy_eV": 0.25}}], "lowest_form": {"segregation_energy_eV": {"r²SCAN": -0.28, "PBEsol": -0.2, "RPBE": -0.27}, "agreement": "The methods agree on the sign. In r²SCAN, PBEsol and RPBE the boundary binds the guest. They span 0.08 eV, or 29% of the largest."}, "cohesion": {"method": "The cell is parted at the weakest cut that was found for the clean boundary (others may be as weak) by 13 Å of vacuum, with a dipole correction, and relaxed. The change in the work of separation is the guest's energy on the faces less that in its lowest form at the boundary (Rice and Wang's measure), so a positive one strengthens it and a negative one embrittles it. This is ideal brittle parting, with no plasticity, and it matters only as far as the guest gathers there. r²SCAN relaxed 3 of the potential's forms on the faces. Some places that would also draw an added Mo atom out of the perfect crystal aren't counted for an added guest.", "lab_check": "This sort passed its lab check, of the sign of a guest's effect on cohesion in metals. Most of those measurements are loose, and the size of the change is unchecked.", "with_the_guest_in_its_lowest_form_on_or_just_under_either_face": {"form": "in place of Mo, 0.7 Å beneath the outermost plane of a face, though open to the vacuum", "r²SCAN": {"site_without_the_guest": {"neighbours": "8 Mo at a mean 2.83 Å"}, "guest_to_neighbours_A": {"Mo": [2.69, 2.74, 2.74, 2.77, 2.81, 3.11, 3.11, 3.13, 3.13, 3.17]}, "largest_move_of_the_host_A": 0.05, "guest_Bader_charge_e": 1.05, "guest_Hirshfeld_moment_muB": 0.39, "change_in_work_function_eV": -0.01, "segregation_energy_eV": -0.04}, "PBEsol": {"guest_Hirshfeld_moment_muB": 0.0}, "RPBE": {"guest_Hirshfeld_moment_muB": 0.0}, "change_in_work_of_separation_eV_per_guest": {"r²SCAN": 0.24, "PBEsol": 0.16, "RPBE": 0.24}, "at_this_coverage": {"r²SCAN": {"J_m2": 0.04, "percent_of_the_clean_work": 0.8}}, "agreement": "The methods agree on the sign. In r²SCAN, PBEsol and RPBE it raises the work of separation of the boundary. They span 0.08 eV, or 33% of the largest."}, "with_the_guest_left_where_that_cut_finds_it": "the same form"}, "structure": {"about": "The lowest form at the boundary, relaxed in r²SCAN, in Å, from the guest outwards. The boundary is normal to z.", "cell": [[6.684, 7.389, 0.0], [-6.684, 7.389, 0.0], [0.0, 0.0, 27.151]], "atoms": "Ti 0.00 0.00 0.00; Mo 0.00 -2.68 -0.05; Mo -2.23 2.02 -0.07; Mo 2.23 2.02 -0.07; Mo 0.00 2.76 1.24; Mo -2.23 0.66 2.06; Mo 2.24 0.66 2.06; Mo 0.00 2.82 -1.34; Mo 0.00 -1.30 2.86; Mo 0.00 -1.22 -2.93; Mo -2.24 0.73 -2.19; Mo 2.24 0.73 -2.19; Mo -2.21 -1.94 1.43; Mo -2.23 -1.87 -1.50; Mo 2.21 -1.94 1.43; Mo 2.23 -1.87 -1.50; Mo 0.00 1.37 3.43; Mo 0.00 1.45 -3.54; Mo 4.44 0.02 0.17; Mo -4.45 0.02 0.17; Mo 0.00 -3.86 -2.63; Mo 0.00 -3.95 2.53; Mo -2.23 3.46 2.53; Mo 2.23 3.45 2.53; Mo -2.23 -0.63 4.34; Mo 2.23 -0.63 4.34; Mo -2.22 3.53 -2.63; Mo 2.22 3.53 -2.63; Mo 2.23 -0.55 -4.45; Mo -2.23 -0.55 -4.45; Mo 2.23 4.79 -0.03; Mo -2.23 4.79 -0.03; Mo -2.23 -4.60 -1.35; Mo 2.23 -4.60 -1.35; Mo -2.22 -4.64 1.23; Mo 2.23 -4.64 1.23; Mo 0.00 -5.39 -0.08; Mo -4.46 -1.30 2.85; Mo 4.46 -1.30 2.85; Mo -4.46 -1.21 -2.92; Mo 4.46 -1.21 -2.92; Mo -2.23 -3.27 3.92; Mo 2.23 -3.27 3.92; Mo -2.23 -3.18 -4.01; Mo 2.24 -3.18 -4.01; Mo 0.00 5.45 1.43; Mo 0.00 4.12 3.92; Mo -2.23 2.07 4.85; Mo 2.23 2.07 4.85; Mo 0.00 5.54 -1.49; Mo 0.00 0.03 5.77; Mo -4.45 1.37 3.42; Mo 4.45 1.37 3.42; Mo 0.00 4.22 -4.01; Mo 2.22 2.17 -4.96; Mo -2.22 2.17 -4.96; Mo 0.00 0.12 -5.87; Mo -4.45 1.46 -3.56; Mo 4.45 1.46 -3.56; Mo 0.00 -2.63 5.32; Mo 0.00 -2.54 -5.41; Mo 0.00 2.73 6.26; Mo 0.00 2.82 -6.36; Mo 0.00 -6.66 -2.21; Mo 0.00 -6.73 2.06; Mo 0.00 -5.32 4.85; Mo 0.00 -5.22 -4.96; Mo -4.46 0.03 5.77; Mo 4.46 0.03 5.77; Mo 2.23 -1.97 6.74; Mo -2.23 -1.97 6.74; Mo -4.46 0.12 -5.88; Mo 4.45 0.12 -5.88; Mo 2.23 -1.88 -6.84; Mo -2.23 -1.88 -6.84; Mo 2.23 4.76 5.32; Mo -2.23 4.76 5.32; Mo 2.23 0.71 7.22; Mo -2.23 0.71 7.22; Mo 2.23 4.85 -5.42; Mo -2.23 4.85 -5.42; Mo 2.23 0.81 -7.32; Mo -2.23 0.81 -7.32; Mo 0.00 6.76 4.34; Mo 2.23 -4.66 6.25; Mo -2.23 -4.66 6.25; Mo 2.23 -4.56 -6.36; Mo -2.23 -4.56 -6.36; Mo 0.00 6.84 -4.45; Mo 0.00 -1.31 8.16; Mo 0.00 -1.22 -8.26; Mo 0.00 5.42 6.74; Mo 0.00 -3.98 7.71; Mo -2.23 3.41 7.71; Mo 2.23 3.41 7.71; Mo 0.00 -3.88 -7.81; Mo 0.00 1.36 8.62; Mo 0.00 5.51 -6.84; Mo 2.23 3.51 -7.81; Mo -2.23 3.51 -7.81; Mo 0.00 1.47 -8.73; Mo 4.45 -1.31 8.16; Mo -4.46 -1.31 8.16; Mo 4.45 -1.22 -8.26; Mo -4.46 -1.22 -8.26; Mo 4.46 1.36 8.62; Mo -4.46 1.36 8.62; Mo 0.00 -6.68 7.22; Mo 0.00 -6.58 -7.32; Mo 2.23 -0.68 9.58; Mo -2.23 -0.68 9.58; Mo 4.45 1.47 -8.73; Mo -4.46 1.47 -8.73; Mo 2.23 -0.58 -9.66; Mo -2.23 -0.58 -9.66; Mo 2.23 -3.31 9.13; Mo -2.23 -3.31 9.13; Mo 0.00 4.08 9.13; Mo 2.23 -3.22 -9.23; Mo -2.23 -3.22 -9.23; Mo 0.00 4.17 -9.23; Mo 2.23 2.07 10.02; Mo -2.23 2.07 10.02; Mo 2.23 2.17 -10.15; Mo -2.23 2.17 -10.15; Mo 0.00 0.00 10.96; Mo 0.00 -2.65 10.67; Mo 0.00 -2.55 -10.72; Mo 0.00 0.09 -11.06; Mo 0.00 -5.32 10.02; Mo 0.00 -5.22 -10.15; Mo 0.00 6.71 9.58; Mo 0.00 2.80 11.37; Mo 0.00 6.81 -9.66; Mo 4.46 0.00 10.96; Mo -4.46 0.00 10.96; Mo 0.00 2.89 -11.52; Mo 2.23 4.74 10.66; Mo -2.23 4.74 10.66; Mo 4.45 0.09 -11.06; Mo -4.46 0.09 -11.06; Mo 2.23 4.84 -10.72; Mo -2.23 4.84 -10.72; Mo 2.23 0.73 12.23; Mo -2.23 0.73 12.23; Mo 2.23 -2.00 12.09; Mo -2.23 -2.00 12.09; Mo 2.23 -4.59 11.37; Mo -2.23 -4.59 11.37; Mo 2.23 -1.91 -12.14; Mo -2.23 -1.91 -12.14; Mo 2.23 -4.50 -11.52; Mo 2.23 0.80 -12.34; Mo -2.23 -4.50 -11.52; Mo -2.23 0.80 -12.34; Mo 0.00 5.39 12.09; Mo 0.00 5.48 -12.14; Mo 0.00 1.55 13.50; Mo 0.00 -1.24 13.55; Mo 0.00 -6.65 12.23; Mo 0.00 -3.88 -13.40; Mo 0.00 -6.59 -12.34; Mo 2.23 3.51 -13.40; Mo -2.23 3.51 -13.40; Mo 4.45 1.55 13.50; Mo -4.46 1.55 13.50; Mo 4.45 -1.24 13.55; Mo -4.46 -1.24 13.55"}, "run_times": ["relaxations with the learned potential PET-MAD, which propose the guest's sites, 3 runs (128 to 168 atoms): 61 to 104 s each on 16 vCPUs (AMD EPYC).", "r²SCAN relaxation, 4 runs (128 to 129 atoms): 177 to 800 s each on 8 vCPUs (AMD EPYC).", "r²SCAN single point, with a search for lower electronic states, in the DFT code, 9 runs (128 to 168 atoms): 340 to 2,402 s each on 16 vCPUs (AMD EPYC, Intel Xeon).", "r²SCAN single point, with a search for lower electronic states, in the DFT code, 4 runs (128 to 168 atoms): 35 to 155 s each on one H200.", "PBEsol stresses of the perfect crystal, for its lattice, in the DFT code (1 atoms): 5 s on 16 vCPUs (AMD EPYC).", "PBEsol single point, with a search for lower electronic states, in the DFT code, 6 runs (128 to 168 atoms): 21 to 31 s each on one H200.", "RPBE stresses of the perfect crystal, for its lattice, in the DFT code (1 atoms): 4 s on 16 vCPUs (AMD EPYC).", "RPBE single point, with a search for lower electronic states, in the DFT code, 5 runs (128 to 168 atoms): 19 to 36 s each on one H200.", "RPBE single point, with a search for lower electronic states, in the DFT code (128 atoms): 17 s on one H100.", "r²SCAN relaxation, 9 runs (168 atoms): 242 to 781 s each on 16 vCPUs (AMD EPYC, Intel Xeon).", "r²SCAN relaxation, 5 runs (168 atoms): 19 to 23 s each on one H200."]}